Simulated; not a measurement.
{"formula": "AcOsAl4Si2", "space_group": "P4/mmm", "property": "Bader charges", "method": {"name": "r²SCAN, with Bader's analysis of the density", "program": "our DFT code", "known_error": "In our tests on over 100 crystals, our DFT code's and VASP's mean charges of an element differed by 0.01 e in the median, and by about 0.3 e at most, in perchlorates, where our DFT code's match a calculation with all the electrons."}, "notes": ["A Bader charge is not an oxidation state: in a salt it's usually smaller, and in an alloy it also counts how the atoms share the space.", "Our own script averages the atoms' charges, and gives any maximum of the density on a bond between two like atoms of a non-metal or metalloid to those atoms.", "Electrons between the atoms, as in an electride, count as an atom's unless the density has a maximum there.", "The values leave out spin–orbit coupling."], "structure": {"cell": {"a": 4.28, "c": 8.295}, "sites": [["Ac", "1a", 0, 0, 0], ["Os", "1b", 0, 0, 0.5], ["Al", "4i", 0, 0.5, 0.3384], ["Si", "2h", 0.5, 0.5, 0.1433]], "relaxed_in": "r²SCAN", "starting_structure": "a guess, made by putting other elements into another crystal's structure, and relaxing or resizing it with learned potentials"}, "values": {"mean_charges_e": {"Ac": 1.6, "Os": -5.0, "Al": 1.78, "Si": -1.86}, "mean_basin_volumes_Å3": {"Ac": 24.2, "Os": 41.7, "Al": 8.0, "Si": 27.1}}, "ground_state": {"method": "r²SCAN", "program": "our DFT code", "energy_above_hull_meV_per_atom": 6, "magnetic_order": "none"}, "run_times": {"this_property": ["Our DFT code, r²SCAN single point with Bader charges (8 atoms, 576 k-points): 10 s on 4 vCPUs (AMD EPYC)."]}}